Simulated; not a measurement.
{"formula": "Rb2LiPCl6", "space_group": "Fm-3m", "property": "effective masses", "method": {"name": "r²SCAN+rVV10 without spin–orbit coupling or phonons, as the bare bands' conductivity masses, averaged over each edge's carriers at 300 K", "program": "The DFT code and BoltzTraP2 26.3.1", "known_error": "In our tests against HSE06 with spin–orbit coupling, r²SCAN's mean masses were 8% off for the electrons of 12 semiconductors and 13% off for the holes of nine, which were mostly too light."}, "notes": ["The distance to the next band is the least at one k-point, among the states within 0.1 eV of the edge.", "The remaining notes are on the crystal's structure and ground state.", "The gap of a halide in r²SCAN+rVV10 is typically 25 to 35% too narrow, by our tests."], "values": {"electron_mass_mₑ": 0.67, "electron_density_of_states_mass_mₑ": 1.8, "effective_density_of_conduction_states_at_300_K_per_cm3": 6e+19, "conduction_bottom_at": "L", "distance_to_the_next_conduction_band_eV": 0.94, "hole_mass_mₑ": 1.4, "hole_density_of_states_mass_mₑ": 5.0, "effective_density_of_valence_states_at_300_K_per_cm3": 2.8e+20, "valence_top_at": "X", "distance_to_the_next_valence_band_eV": 1.02}, "structure": {"cell": {"a": 9.898}, "sites": [["Rb", "8c", 0.25, 0.25, 0.25], ["Li", "4a", 0, 0, 0], ["P", "4b", 0.5, 0.5, 0.5], ["Cl", "24e", 0.2564, 0, 0]], "relaxed_in": "r²SCAN+rVV10", "starting_structure": "a guess, made by putting other elements into a known structure and scaling its cell"}, "ground_state": {"method": "r²SCAN+rVV10", "program": "dft", "energy_above_hull_meV_per_atom": 48, "magnetic_order": "none"}, "run_times": {"this_property": ["r²SCAN+rVV10 single point with band energies (10 atoms, 4×4×4 k-mesh, bands at 16 k-points): 8 s on 4 vCPUs (Intel Xeon).", "r²SCAN+rVV10 single point with band energies, 4 runs (10 atoms, 4×4×4 k-mesh): from 6 s (bands at 96 k-points) to 13 s (bands at 320 k-points) on 16 vCPUs (Intel Xeon), summing to 37 s.", "BoltzTraP2, band interpolation and Boltzmann transport (10 atoms, 4 bands, 302 irreducible k-points): 5 s on 4 vCPUs (AMD EPYC).", "Together these used 11 vCPU-minutes."]}}